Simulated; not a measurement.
{"material": "Pm-3m LuMg(100) on Fm-3m PbS(100)", "family": "metals on semiconductors and insulators", "design": {"substrate": "PbS", "film": "LuMg", "fit": 1}, "method": "One abrupt interface between two stoichiometric slabs in vacuum, at 0 K, with the film strained to the substrate. Indices are on the axes of each space group's standard setting. Each crystal was relaxed beforehand in r²SCAN+rVV10 in VASP. The learned potential PET-MAD ranked its faces and endings, and with D3 chose the arrangement, and but for magnetic metals and some other magnets set the film's thinning and inner displacements and each slab's far face, which DFT holds as they are. r²SCAN+rVV10 in our DFT code (PAW, 480 eV, dipole correction) relaxed up to 6 Å on each side of the interface, and the same atoms of each slab alone, for up to three pairs of endings. The values are those of the pair with the highest work of separation less the cost of its two cuts, which is the potential's less what the bare slabs gain in DFT. Band edges are those of the unstrained bulk crystals in HSE06, plus any spin–orbit shift, lined up by the atoms' potentials in each slab's middle, and followed to the interface along any field there. The spin–orbit shifts of PbS are HSE06's own, on that build. They're how far the whole zone's edges move, against the mean potential, when the coupling is turned on.", "check_against_measurements": {"summary": "The barriers were compared with published measurements on 249 pairs, whatever face was measured and with a pair's two barriers related by its measured gap, and were 0.45 eV off for electrons and 0.53 for holes (root mean square), with the largest misses on wide gaps. Their differences between two substrates under one metal beat predicting none, though for electrons only narrowly without the gaps of over 5 eV, but those between two metals on one substrate didn't: they were 0.44 eV off against 0.38, though 70% of those measured at 0.2 eV or more had the right sign. The works were compared with those of 62 pairs, mostly from liquid drops on ceramics or glass and then raised by 28% (the median by which the solid metals' calculated surface energies exceed their liquids' measured surface tensions), and were 0.76 J/m² too high on average, most of all on nitrides, SiC and diamond, and their differences were worse than predicting none (1.04 against 0.54 J/m²). The dipole is unchecked. Where two metals' barriers were calculated to differ by 0.65 eV or more, the measured difference was typically a third of that, so a ranking of metals is the calculation's, and may not hold in real contacts. The 25 electron barriers that were calculated at 0.6 eV or less, with 1.5 eV or more for holes, were 0.5 eV too low on average. About a fifth of the library was added after this comparison: most of its magnets, ordered alloys and semimetals, every crystal of over 24 atoms, and those with Pr, Nd or a noble gas. Eleven electron barriers with those metals, seven of them Cr's, were then 0.77 eV off, or 0.43 without Cr on BN, which was 2.2 eV too low. Three more were stopped unfinished.", "properties": {"electron barrier": {"bar": "missed, with an error in a change of substrate of 0.63 eV, against a bar of 0.40 and 1.31 for predicting no change", "least_change_taken_as_resolved": "0.65 eV"}, "hole barrier": {"bar": "missed, with an error in a change of substrate of 0.80 eV, against a bar of 0.40 and 1.71 for predicting no change", "least_change_taken_as_resolved": "0.8 eV"}}, "failed": {"a barrier's change between two metals on one substrate": "an error of 0.44 eV, against a bar of 0.40 and 0.38 for predicting no change", "work of separation": "an error in a change of 1.04 J/m², against a bar of 0.45 and 0.54 for predicting no change"}}, "known_limit": "Against measurements of liquid metals on crystals with a gap, this method's works of separation did worse than predicting no change. They are those of ideal, clean faces, and can be many times the measured ones, above all on diamond, SiC and nitrides. Where our DFT code holds a lanthanide's 4f shell in the core, it uses pslibrary's PAW files with an added f projector. That projector was set by agreement with VASP, so a repeat in VASP isn't wholly independent. Our DFT code often warns that a k-mesh, which is shifted off Γ, lacks the crystal's symmetry. For 107 bulk crystals with that warning, the HSE06 gaps were within 0.1 eV of VASP's. Its effect on the slabs is untested.", "warnings": ["The 4f electrons of Lu are held in the core, as for a trivalent atom, by pslibrary's PAW files with an added f projector that was set by agreement with VASP.", "Nothing tests how far the two crystals would react in time, or whether this interface could be grown. Other faces, endings or oxygen contents can give very different values."], "caution": "Some of these results are doubtful; see the notes after them.", "substrate": {"formula": "PbS", "space_group": "Fm-3m", "lattice_lengths_A": [5.944, 5.944, 5.944], "face": "(100)", "cells_in_the_ending": 1, "outer_planes_before_relaxing": "PbS, PbS at 3.0 Å", "on_the_relaxed_bare_face": "each element's outermost atom lies at a depth of 0.0 Å for Pb and 0.0 Å for S", "hse06_gap_eV": 0.3, "r2scan_rvv10_gap_without_spin_orbit_coupling_eV": 0.59, "spin_orbit_coupling_included": true, "bare_ionisation_energy_eV": 4.4, "bare_electron_affinity_eV": 4.1}, "film": {"formula": "LuMg", "space_group": "Pm-3m", "lattice_lengths_A": [3.71, 3.71, 3.71], "face": "(100)", "cells_in_the_ending": 1, "outer_planes_before_relaxing": "Mg, Lu at 1.9 Å", "on_the_relaxed_bare_face": "each element's outermost atom lies at a depth of 0.0 Å for Mg and 1.9 Å for Lu", "note": "The lattice lengths are the unstrained crystal's, and the bare levels the strained film's.", "bare_work_function_eV": 3.58}, "fit": "5 cells of LuMg(100) on 4 of PbS(100), with [02-1] along [011], in 70.7 Å² and 104 atoms; the film is strained by +1.4% and +1.4% in the plane and −1.2% along its normal", "values": {"electron_barrier_eV": null, "hole_barrier_eV": null, "work_of_separation_J_per_m2": null, "shortest_distance_across_A": null, "interface_dipole_eV": null}, "standard_errors": {"electron_barrier_eV": null, "hole_barrier_eV": null, "interface_dipole_eV": null}, "definitions": {"electron_barrier_eV": "The substrate's conduction edge less the Fermi level.", "hole_barrier_eV": "The Fermi level less the substrate's valence edge.", "work_of_separation_J_per_m2": "The energy to part the interface into two relaxed slabs, with the film still strained.", "shortest_distance_across_A": "The shortest distance between an atom of the substrate and one of the film.", "interface_dipole_eV": "How far joining raises the film's levels against the substrate's, from where a common vacuum level puts them.", "standard_errors": "Rough allowances for tied endings, a field in a slab, charge in r²SCAN's bands or a semimetal's gap on the k-mesh. They aren't statistical, and leave out the method's own error."}, "search": ["PbS ends, before relaxing and in one cell of its face, in PbS, PbS at 3.0 Å", "LuMg ends, before relaxing and in one cell of its face, in Mg, Lu at 1.9 Å"], "other_endings": [], "bonding": null, "structure": {"cell_A": [[8.407, 0.0, 0.0], [0.0, 8.407, 0.0], [0.0, 0.0, 50.4]], "symbols": "Pb S Pb S Pb S Pb S Pb S Pb S Pb S Pb S Pb S Pb S Pb S Pb S Pb S Pb S Pb S Pb S Pb S Pb S Pb S Pb S Pb S Pb S Pb S Pb S Pb S Pb S Pb S Pb S Pb S Pb S Pb S Pb S Lu Mg Lu Mg Lu Mg Lu Mg Lu Mg Lu Mg Lu Mg Lu Mg Lu Mg Lu Mg Lu Mg Lu Mg Lu Mg Lu Mg Lu Mg Lu Mg Lu Mg Lu Mg Lu Mg Lu Mg", "substrate_atoms": 64, "positions_from_the_learned_potential_A": [[2.11, 2.1, 7.1], [0.01, 0.01, 7.15], [0.0, 8.4, 9.92], [2.11, 2.1, 9.88], [2.1, 2.1, 13.03], [0.0, 0.0, 13.03], [0.0, 0.0, 16.01], [2.1, 2.1, 16.01], [2.1, 2.1, 18.98], [0.0, 0.0, 18.98], [0.0, 0.0, 21.95], [2.1, 2.1, 21.95], [2.12, 2.21, 24.82], [8.27, 8.3, 24.81], [0.66, 0.3, 27.46], [1.02, 2.05, 29.99], [2.11, 6.31, 7.1], [0.01, 4.21, 7.15], [0.0, 4.2, 9.92], [2.11, 6.3, 9.88], [2.1, 6.3, 13.03], [0.0, 4.2, 13.03], [0.0, 4.2, 16.01], [2.1, 6.3, 16.01], [2.1, 6.3, 18.98], [0.0, 4.2, 18.98], [0.0, 4.2, 21.95], [2.1, 6.3, 21.95], [2.1, 6.19, 24.81], [0.08, 4.26, 24.82], [7.91, 6.04, 28.79], [2.46, 7.2, 30.0], [6.31, 2.1, 7.1], [4.21, 0.01, 7.15], [4.21, 8.4, 9.92], [6.31, 2.1, 9.88], [6.3, 2.1, 13.03], [4.2, 0.0, 13.03], [4.2, 0.0, 16.01], [6.3, 2.1, 16.01], [6.3, 2.1, 18.98], [4.2, 0.0, 18.98], [4.2, 0.0, 21.95], [6.3, 2.1, 21.95], [6.37, 2.18, 24.88], [4.27, 0.09, 24.9], [4.48, 0.47, 27.73], [6.84, 1.76, 27.76], [6.31, 6.31, 7.1], [4.21, 4.21, 7.15], [4.21, 4.2, 9.92], [6.31, 6.3, 9.88], [6.3, 6.3, 13.03], [4.2, 4.2, 13.03], [4.2, 4.2, 16.01], [6.3, 6.3, 16.01], [6.3, 6.3, 18.98], [4.2, 4.2, 18.98], [4.2, 4.2, 21.95], [6.3, 6.3, 21.95], [6.25, 6.27, 24.94], [4.09, 4.15, 24.82], [4.29, 3.65, 29.27], [5.37, 6.32, 27.86], [7.62, 5.51, 43.3], [6.77, 2.99, 41.5], [7.61, 5.51, 39.7], [6.77, 2.99, 37.9], [7.61, 5.51, 36.07], [6.78, 3.02, 34.34], [7.49, 5.53, 32.34], [7.0, 2.84, 30.07], [0.89, 2.15, 43.3], [0.05, 8.04, 41.5], [0.88, 2.15, 39.7], [0.05, 8.03, 37.9], [0.89, 2.15, 36.07], [0.09, 8.02, 34.19], [0.79, 2.3, 32.54], [0.15, 8.17, 30.71], [4.25, 3.83, 43.3], [3.41, 1.31, 41.5], [4.25, 3.83, 39.7], [3.41, 1.31, 37.9], [4.25, 3.83, 36.07], [3.36, 1.29, 34.21], [4.42, 3.77, 32.44], [3.29, 1.15, 30.71], [5.93, 0.47, 43.3], [5.09, 6.35, 41.5], [5.93, 0.47, 39.7], [5.09, 6.35, 37.9], [5.93, 0.47, 36.07], [5.14, 6.33, 34.3], [5.93, 0.5, 32.52], [4.99, 6.46, 30.31], [2.57, 7.19, 43.3], [1.73, 4.67, 41.5], [2.57, 7.19, 39.7], [1.73, 4.67, 37.9], [2.57, 7.19, 36.07], [1.72, 4.66, 34.27], [2.66, 7.02, 32.55], [1.75, 4.61, 30.46]], "relaxed_positions_A": [[2.11, 2.1, 7.1], [0.01, 0.01, 7.15], [0.0, 8.4, 9.92], [2.11, 2.1, 9.88], [2.1, 2.1, 13.03], [0.0, 0.0, 13.03], [0.0, 0.0, 16.01], [2.1, 2.1, 16.01], [2.1, 2.1, 18.98], [0.0, 0.0, 18.98], [0.0, 0.0, 21.95], [2.1, 2.1, 21.95], [2.13, 2.22, 24.82], [8.31, 8.38, 24.77], [0.68, 0.25, 27.45], [0.97, 2.07, 30.04], [2.11, 6.31, 7.1], [0.01, 4.21, 7.15], [0.0, 4.2, 9.92], [2.11, 6.3, 9.88], [2.1, 6.3, 13.03], [0.0, 4.2, 13.03], [0.0, 4.2, 16.01], [2.1, 6.3, 16.01], [2.1, 6.3, 18.98], [0.0, 4.2, 18.98], [0.0, 4.2, 21.95], [2.1, 6.3, 21.95], [2.11, 6.21, 24.83], [0.08, 4.24, 24.81], [7.99, 5.96, 28.69], [2.48, 7.21, 30.04], [6.31, 2.1, 7.1], [4.21, 0.01, 7.15], [4.21, 8.4, 9.92], [6.31, 2.1, 9.88], [6.3, 2.1, 13.03], [4.2, 0.0, 13.03], [4.2, 0.0, 16.01], [6.3, 2.1, 16.01], [6.3, 2.1, 18.98], [4.2, 0.0, 18.98], [4.2, 0.0, 21.95], [6.3, 2.1, 21.95], [6.38, 2.2, 24.86], [4.28, 0.08, 24.87], [4.48, 0.48, 27.69], [6.87, 1.73, 27.73], [6.31, 6.31, 7.1], [4.21, 4.21, 7.15], [4.21, 4.2, 9.92], [6.31, 6.3, 9.88], [6.3, 6.3, 13.03], [4.2, 4.2, 13.03], [4.2, 4.2, 16.01], [6.3, 6.3, 16.01], [6.3, 6.3, 18.98], [4.2, 4.2, 18.98], [4.2, 4.2, 21.95], [6.3, 6.3, 21.95], [6.27, 6.31, 24.92], [4.12, 4.21, 24.79], [4.23, 3.68, 29.16], [5.41, 6.31, 27.87], [7.61, 5.49, 43.31], [6.77, 2.98, 41.51], [7.6, 5.49, 39.71], [6.76, 2.97, 37.91], [7.6, 5.49, 36.08], [6.76, 3.02, 34.35], [7.5, 5.53, 32.37], [6.9, 2.78, 30.04], [0.88, 2.13, 43.31], [0.04, 8.02, 41.51], [0.88, 2.13, 39.71], [0.04, 8.02, 37.91], [0.88, 2.13, 36.08], [0.06, 7.98, 34.24], [0.77, 2.2, 32.58], [0.07, 8.13, 30.65], [4.25, 3.81, 43.31], [3.4, 1.29, 41.51], [4.24, 3.81, 39.71], [3.4, 1.29, 37.91], [4.24, 3.81, 36.08], [3.36, 1.32, 34.23], [4.43, 3.75, 32.36], [3.28, 1.17, 30.68], [5.93, 0.45, 43.31], [5.09, 6.34, 41.51], [5.92, 0.45, 39.71], [5.08, 6.33, 37.91], [5.92, 0.45, 36.08], [5.11, 6.3, 34.33], [5.91, 0.48, 32.59], [5.06, 6.45, 30.31], [2.57, 7.18, 43.31], [1.72, 4.66, 41.51], [2.56, 7.18, 39.71], [1.72, 4.65, 37.91], [2.56, 7.17, 36.08], [1.72, 4.64, 34.24], [2.63, 7.08, 32.58], [1.76, 4.61, 30.5]], "largest_force_eV_per_A": 0.019}, "notes_on_the_results": {"warnings": ["Spin–orbit coupling may close or invert PbS's gap, so its edges may be out by a few tenths of an eV.", "The joined cell has rearranged, moving an atom of S in PbS by 2.4 Å, and another search could end elsewhere.", "The crystals have begun to react or mix, and the values include that. These atoms have lost at least half of their shortest bonds to their own crystal, and are bonded to the other: 1 S of PbS (from Pb to Lu) and 1 Pb of PbS (from S to Mg).", "The comparison with measurements had no search of the whole zone, and took every spin–orbit shift from r²SCAN, so it doesn't test how the edges of PbS are found here."], "why_null": "Values of electron_barrier_eV, hole_barrier_eV, interface_dipole_eV, work_of_separation_J_per_m2, shortest_distance_across_A and bonding that aren't known to be sound are left out."}, "run_times": ["structure search with the learned potential PET-MAD and D3 (104 atoms): 199 s on 16 vCPUs (AMD EPYC).", "r²SCAN+rVV10 potentials and edges of a bulk crystal in our DFT code (2 atoms): 5 s on 16 vCPUs (AMD EPYC).", "HSE06 band edges of a bulk crystal in our DFT code (2 atoms): 8 s on 16 vCPUs (AMD EPYC).", "r²SCAN+rVV10 relaxation of a slab in our DFT code, 2 runs (40 to 104 atoms): 158 to 800 s each on 16 vCPUs (Intel Xeon).", "r²SCAN+rVV10 single point of a slab in our DFT code, 2 runs (40 to 104 atoms): 115 to 997 s each on 16 vCPUs (Intel Xeon).", "r²SCAN+rVV10 relaxation of a slab in our DFT code (64 atoms): 20 s on 16 vCPUs (AMD EPYC).", "r²SCAN+rVV10 single point of a slab in our DFT code (64 atoms): 45 s on 16 vCPUs (AMD EPYC).", "HSE06 band edges of PbS, at listed points and over the zone, in our DFT code (2 atoms): 9 s on 16 vCPUs (AMD EPYC).", "HSE06 band edges of PbS over the zone, without and with spin–orbit coupling, each started from r²SCAN, in our DFT code (2 atoms): 54 s on 16 vCPUs (Intel Xeon)."]}